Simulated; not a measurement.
{"series": "Reactions at a model of an amino group on oxide (silicon oxynitride, as Si(NH2)(OSiH3)3), at its Si–NH2: exchange", "what_changes": "the molecule", "about": "These values are gathered from the members' own records, and the series may have further members that aren't given here. A pair of members is compared in the methods that have both. The methods disagree on it if two put it in opposite orders, each by more than any stated margin, and it's otherwise too close to tell if one is within that margin. Signs are counted likewise. A percentage is null where the mean size is within the margin. Agreement between methods doesn't show that they're right.", "quantities": [{"quantity": "the reaction's enthalpy at 298 K, in kJ/mol", "methods_and_checks": ["Single points in def2-TZVPD in PySCF, on ωB97X-D3(BJ) structures (or in a few cases ωB97X-V's) that the learned potential OrbMol-v2 proposed, with harmonic thermal terms. Each is one reaction of free molecules in the gas, which was listed by rule, and the pair may react faster in another way. Against measurements on small molecules, ωB97M-V missed three of our five marks. Its reaction enthalpies are off by 7 kJ/mol on average (8%) in 27 cases with no transition metal, which passed, and by 20 (24%) in 14 with one, which missed. Its 16 rates of abstraction are off threefold on average, which passed. Its 12 other rates are off twentyfold, and their changes between like cases by 106%, which missed. The worst are its only two of transition metals: Ti(NMe2)4 with NH3 is ten million times too slow, for no known reason, and Fe(CO)4 with H2, which changes spin, 20,000 times too fast. Its 20 activation energies are off by 7 kJ/mol (42%), which missed. In that order CCSD(T), which lacks that Ti case, is off by 6%, 16%, elevenfold, eightfold and 21%. Four more cases have no calculated rate. Nearly all the rates are of silanes and germanes, and none is of Mo, W, Ru, Rh or Ir, nor of an exchange between centres, a silylation, an addition to an oxo or a transfer of O. The second reactant is a small molecule that stands for one site of a surface, and its other groups only cap the bonds that would go on into the solid. It's free in the gas, so it lacks the solid's stiffness, crowding and neighbouring sites, and a cap that bends round and binds can set a value or a trend. Each molecule is taken as a monomer, though some dimerise, as many of Al's do. No site's model was checked against a measurement on a surface. So a small difference between two sites may be chance."], "members": [{"member": "Al(CH3)3 + Si(NH2)(OSiH3)3 → Al(CH3)2(NH2) + Si(CH3)(OSiH3)3", "ωB97M-V": -40.3, "PW6B95-D3(BJ)": -42.3, "PBE0-D3(BJ)": -39.7, "r²SCAN-D4": -41.0}, {"member": "Al(CH3CH(CH3)O)(CH3)2 + Si(NH2)(OSiH3)3 → Al(CH3)2(NH2) + Si(OSiH3)3(OCH(CH3)2)", "note": "Its own record has doubts.", "ωB97M-V": -8.0, "PW6B95-D3(BJ)": -7.9, "PBE0-D3(BJ)": -6.3, "r²SCAN-D4": -7.7}, {"member": "Al(CH3CH(CH3)O)(CH3)2 + Si(NH2)(OSiH3)3 → Al(CH3CH(CH3)O)(CH3)(NH2) + Si(CH3)(OSiH3)3", "ωB97M-V": -30.2, "PW6B95-D3(BJ)": -33.3, "PBE0-D3(BJ)": -30.2, "r²SCAN-D4": -30.9}, {"member": "C6H5NH2 + Si(NH2)(OSiH3)3 → NH3 + Si(OSiH3)3(NHC6H5)", "ωB97M-V": -8.5, "PW6B95-D3(BJ)": -11.6, "PBE0-D3(BJ)": -8.9, "r²SCAN-D4": -7.7}, {"member": "CH3C(O)OH + Si(NH2)(OSiH3)3 → NH3 + Si(OSiH3)3(OC(O)(CH3))", "note": "Its own record has doubts.", "ωB97M-V": -46.1, "PW6B95-D3(BJ)": -47.7, "PBE0-D3(BJ)": -39.5, "r²SCAN-D4": -45.5}, {"member": "CH3CH2OH + Si(NH2)(OSiH3)3 → NH3 + Si(OSiH3)3(OCH2CH3)", "ωB97M-V": -50.2, "PW6B95-D3(BJ)": -50.8, "PBE0-D3(BJ)": -46.8, "r²SCAN-D4": -51.5}, {"member": "CH3CH2SH + Si(NH2)(OSiH3)3 → NH3 + Si(OSiH3)3(SCH2CH3)", "ωB97M-V": 10.6, "PW6B95-D3(BJ)": 5.3, "PBE0-D3(BJ)": 3.1, "r²SCAN-D4": 7.3}, {"member": "CoCp(CO)2 + Si(NH2)(OSiH3)3 → Co(NH2)(CO)2 + Si(OSiH3)3(cyclo[CHCHCHCHCH]) (Cp is cyclopentadienyl, C5H5) (Co(NH2)(CO)2 as a triplet)", "note": "Its own record has doubts.", "ωB97M-V": 203.0, "PW6B95-D3(BJ)": 210.7, "PBE0-D3(BJ)": 203.3, "r²SCAN-D4": 246.9}, {"member": "CoCp2 + Si(NH2)(OSiH3)3 → Co(NH2)Cp + Si(OSiH3)3(cyclo[CHCHCHCHCH]) (Cp is cyclopentadienyl, C5H5) (Co(NH2)Cp as a quartet)", "note": "Its own record has doubts.", "ωB97M-V": 158.6, "PW6B95-D3(BJ)": 168.6, "PBE0-D3(BJ)": 151.4, "r²SCAN-D4": 197.9}, {"member": "H2O + Si(NH2)(OSiH3)3 → NH3 + Si(OH)(OSiH3)3", "ωB97M-V": -42.6, "PW6B95-D3(BJ)": -43.5, "PBE0-D3(BJ)": -39.9, "r²SCAN-D4": -45.5}, {"member": "HCl + Si(NH2)(OSiH3)3 → NH3 + SiCl(OSiH3)3", "note": "Its own record has doubts.", "ωB97M-V": -28.9, "PW6B95-D3(BJ)": -31.2, "PBE0-D3(BJ)": -31.6, "r²SCAN-D4": -31.8}, {"member": "HF + Si(NH2)(OSiH3)3 → NH3 + SiF(OSiH3)3", "note": "Its own record has doubts.", "ωB97M-V": -81.4, "PW6B95-D3(BJ)": -84.6, "PBE0-D3(BJ)": -78.0, "r²SCAN-D4": -86.1}, {"member": "HN(CH3)2 + Si(NH2)(OSiH3)3 → NH3 + Si(OSiH3)3(N(CH3)2)", "note": "Its own record has doubts.", "ωB97M-V": -4.2, "PW6B95-D3(BJ)": -4.1, "PBE0-D3(BJ)": -4.4, "r²SCAN-D4": -3.3}, {"member": "HfCl4 + Si(NH2)(OSiH3)3 → Hf(NH2)Cl3 + SiCl(OSiH3)3", "note": "The pair has a bound form at -127 kJ/mol in ωB97M-V, far under both the free reactants and the products. Unless only a cap holds that, the molecule may stay on the site instead, or react in another way. Its own record has other doubts.", "ωB97M-V": 45.1, "PW6B95-D3(BJ)": 47.8, "PBE0-D3(BJ)": 46.1, "r²SCAN-D4": 46.8}, {"member": "HfCpCl3 + Si(NH2)(OSiH3)3 → Hf(NH2)Cl3 + Si(OSiH3)3(cyclo[CHCHCHCHCH]) (Cp is cyclopentadienyl, C5H5)", "ωB97M-V": 134.3, "PW6B95-D3(BJ)": 139.2, "PBE0-D3(BJ)": 129.6, "r²SCAN-D4": 125.0}, {"member": "HfCpCl3 + Si(NH2)(OSiH3)3 → Hf(NH2)CpCl2 + SiCl(OSiH3)3 (Cp is cyclopentadienyl, C5H5)", "ωB97M-V": 54.3, "PW6B95-D3(BJ)": 56.6, "PBE0-D3(BJ)": 55.2, "r²SCAN-D4": 53.5}, {"member": "HfI4 + Si(NH2)(OSiH3)3 → Hf(NH2)I3 + SiI(OSiH3)3", "note": "The pair has a bound form at -128 kJ/mol in ωB97M-V, far under both the free reactants and the products. Unless only a cap holds that, the molecule may stay on the site instead, or react in another way.", "ωB97M-V": 46.3, "PW6B95-D3(BJ)": 53.6, "PBE0-D3(BJ)": 49.6, "r²SCAN-D4": 50.3}, {"member": "MoCl5 + Si(NH2)(OSiH3)3 → Mo(NH2)Cl4 + SiCl(OSiH3)3", "note": "Its own record has doubts.", "ωB97M-V": -56.6, "PW6B95-D3(BJ)": -49.0, "PBE0-D3(BJ)": -52.3, "r²SCAN-D4": -51.0}, {"member": "MoF6 + Si(NH2)(OSiH3)3 → Mo(NH2)F5 + SiF(OSiH3)3", "ωB97M-V": -54.6, "PW6B95-D3(BJ)": -63.0, "PBE0-D3(BJ)": -55.2, "r²SCAN-D4": -47.7}, {"member": "MoH2Cp2 + Si(NH2)(OSiH3)3 → MoH(NH2)Cp2 + SiH(OSiH3)3 (Cp is cyclopentadienyl, C5H5)", "note": "Its own record has doubts.", "ωB97M-V": 141.6, "PW6B95-D3(BJ)": 132.9, "PBE0-D3(BJ)": 139.6, "r²SCAN-D4": 135.3}, {"member": "MoH2Cp2 + Si(NH2)(OSiH3)3 → MoH2(NH2)Cp + Si(OSiH3)3(cyclo[CHCHCHCHCH]) (Cp is cyclopentadienyl, C5H5)", "note": "Its own record has doubts.", "ωB97M-V": 252.8, "PW6B95-D3(BJ)": 258.4, "PBE0-D3(BJ)": 252.0, "r²SCAN-D4": 241.8}, {"member": "MoO2Br2 + Si(NH2)(OSiH3)3 → MoO2(NH2)Br + SiBr(OSiH3)3", "ωB97M-V": 16.1, "PW6B95-D3(BJ)": 21.2, "PBE0-D3(BJ)": 18.1, "r²SCAN-D4": 21.2}, {"member": "MoOCl4 + Si(NH2)(OSiH3)3 → MoO(NH2)Cl3 + SiCl(OSiH3)3", "ωB97M-V": -16.3, "PW6B95-D3(BJ)": -7.5, "PBE0-D3(BJ)": -9.8, "r²SCAN-D4": -5.0}, {"member": "MoOF4 + Si(NH2)(OSiH3)3 → MoO(NH2)F3 + SiF(OSiH3)3", "note": "Its own record has doubts.", "ωB97M-V": -31.5, "PW6B95-D3(BJ)": -39.4, "PBE0-D3(BJ)": -34.0, "r²SCAN-D4": -29.0}, {"member": "Ru(C2H5)Cp(CO)2 + Si(NH2)(OSiH3)3 → Ru(C2H5)(NH2)(CO)2 + Si(OSiH3)3(cyclo[CHCHCHCHCH]) (Cp is cyclopentadienyl, C5H5)", "note": "Its own record has doubts.", "ωB97M-V": 246.9, "PW6B95-D3(BJ)": 238.2, "PBE0-D3(BJ)": 230.9, "r²SCAN-D4": 224.0}, {"member": "Ru(C2H5)Cp(CO)2 + Si(NH2)(OSiH3)3 → Ru(NH2)Cp(CO)2 + Si(OSiH3)3(CH2CH3) (Cp is cyclopentadienyl, C5H5)", "note": "Its own record has doubts.", "ωB97M-V": 91.6, "PW6B95-D3(BJ)": 88.6, "PBE0-D3(BJ)": 88.8, "r²SCAN-D4": 88.3}, {"member": "RuCp2 + Si(NH2)(OSiH3)3 → Ru(NH2)Cp + Si(OSiH3)3(cyclo[CHCHCHCHCH]) (Cp is cyclopentadienyl, C5H5)", "ωB97M-V": 337.0, "PW6B95-D3(BJ)": 337.2, "PBE0-D3(BJ)": 330.8, "r²SCAN-D4": 326.2}, {"member": "Si(CH3)2(N(CH3)2)2 + Si(NH2)(OSiH3)3 → Si(CH3)2(NH2)(N(CH3)2) + Si(OSiH3)3(N(CH3)2)", "note": "Its own record has doubts.", "ωB97M-V": -0.3, "PW6B95-D3(BJ)": -0.8, "PBE0-D3(BJ)": -0.3, "r²SCAN-D4": -0.5}, {"member": "Si(CH3)3(N(CH3)2) + Si(NH2)(OSiH3)3 → Si(CH3)3(NH2) + Si(OSiH3)3(N(CH3)2)", "note": "Its own record has doubts.", "ωB97M-V": -3.2, "PW6B95-D3(BJ)": -4.1, "PBE0-D3(BJ)": -3.7, "r²SCAN-D4": -3.5}, {"member": "Si(CH3)3(NHSi(CH3)3) + Si(NH2)(OSiH3)3 → Si(CH3)3(NH2) + Si(CH3)3(NHSi(OSiH3)3)", "ωB97M-V": -6.0, "PW6B95-D3(BJ)": -6.6, "PBE0-D3(BJ)": -7.1, "r²SCAN-D4": -6.2}, {"member": "Si(CH3)3(OCH3) + Si(NH2)(OSiH3)3 → Si(CH3)3(NH2) + Si(OCH3)(OSiH3)3", "ωB97M-V": 2.8, "PW6B95-D3(BJ)": 3.0, "PBE0-D3(BJ)": 3.0, "r²SCAN-D4": 2.4}, {"member": "SiCl(CH3)3 + Si(NH2)(OSiH3)3 → Si(CH3)3(NH2) + SiCl(OSiH3)3", "ωB97M-V": 27.2, "PW6B95-D3(BJ)": 27.7, "PBE0-D3(BJ)": 28.1, "r²SCAN-D4": 27.0}, {"member": "SiCl3(CH2CH2CH3) + Si(NH2)(OSiH3)3 → SiCl2(NH2)(CH2CH2CH3) + SiCl(OSiH3)3", "note": "Its own record has doubts.", "ωB97M-V": -2.9, "PW6B95-D3(BJ)": -2.1, "PBE0-D3(BJ)": -2.1, "r²SCAN-D4": -3.0}, {"member": "WCl5 + Si(NH2)(OSiH3)3 → W(NH2)Cl4 + SiCl(OSiH3)3", "note": "Its own record has doubts.", "ωB97M-V": -56.7, "PW6B95-D3(BJ)": -50.3, "PBE0-D3(BJ)": -53.4, "r²SCAN-D4": -52.4}, {"member": "WF6 + Si(NH2)(OSiH3)3 → W(NH2)F5 + SiF(OSiH3)3", "ωB97M-V": -34.8, "PW6B95-D3(BJ)": -42.1, "PBE0-D3(BJ)": -36.2, "r²SCAN-D4": -31.6}], "agreement": {"margin": 4.0, "all methods": {"on_each_member's_sign": {"agree": 29, "disagree": 0, "too_close_to_tell": 6}, "on_each_pair's_order": {"agree": 543, "disagree": 5, "too_close_to_tell": 47}}, "PW6B95-D3(BJ) against ωB97M-V": {"on_each_member's_sign": {"agree": 31, "disagree": 0, "too_close_to_tell": 4}, "on_each_pair's_order": {"agree": 554, "disagree": 2, "too_close_to_tell": 39}, "mean_difference": 0.0629, "mean_absolute_difference_as_percent_of_the_mean_size": 5.8, "mean_absolute_difference_in_changes_between_members_as_percent_of_their_mean_size": 5.6}, "PBE0-D3(BJ) against ωB97M-V": {"on_each_member's_sign": {"agree": 30, "disagree": 0, "too_close_to_tell": 5}, "on_each_pair's_order": {"agree": 561, "disagree": 0, "too_close_to_tell": 34}, "mean_difference": -0.42, "mean_absolute_difference_as_percent_of_the_mean_size": 4.2, "mean_absolute_difference_in_changes_between_members_as_percent_of_their_mean_size": 4.2}, "r²SCAN-D4 against ωB97M-V": {"on_each_member's_sign": {"agree": 30, "disagree": 0, "too_close_to_tell": 5}, "on_each_pair's_order": {"agree": 555, "disagree": 2, "too_close_to_tell": 38}, "mean_difference": 1.37, "mean_absolute_difference_as_percent_of_the_mean_size": 9.0, "mean_absolute_difference_in_changes_between_members_as_percent_of_their_mean_size": 9.9}}}, {"quantity": "the enthalpy of the fastest path's highest saddle over the free reactants at 298 K, in kJ/mol", "methods_and_checks": ["Single points in def2-TZVPD in PySCF, on ωB97X-D3(BJ) structures (or in a few cases ωB97X-V's) that the learned potential OrbMol-v2 proposed, with harmonic thermal terms. Each is one reaction of free molecules in the gas, which was listed by rule, and the pair may react faster in another way. Against measurements on small molecules, ωB97M-V missed three of our five marks. Its reaction enthalpies are off by 7 kJ/mol on average (8%) in 27 cases with no transition metal, which passed, and by 20 (24%) in 14 with one, which missed. Its 16 rates of abstraction are off threefold on average, which passed. Its 12 other rates are off twentyfold, and their changes between like cases by 106%, which missed. The worst are its only two of transition metals: Ti(NMe2)4 with NH3 is ten million times too slow, for no known reason, and Fe(CO)4 with H2, which changes spin, 20,000 times too fast. Its 20 activation energies are off by 7 kJ/mol (42%), which missed. In that order CCSD(T), which lacks that Ti case, is off by 6%, 16%, elevenfold, eightfold and 21%. Four more cases have no calculated rate. Nearly all the rates are of silanes and germanes, and none is of Mo, W, Ru, Rh or Ir, nor of an exchange between centres, a silylation, an addition to an oxo or a transfer of O. The second reactant is a small molecule that stands for one site of a surface, and its other groups only cap the bonds that would go on into the solid. It's free in the gas, so it lacks the solid's stiffness, crowding and neighbouring sites, and a cap that bends round and binds can set a value or a trend. Each molecule is taken as a monomer, though some dimerise, as many of Al's do. No site's model was checked against a measurement on a surface. So a small difference between two sites may be chance."], "members": [{"member": "Al(CH3)3 + Si(NH2)(OSiH3)3 → Al(CH3)2(NH2) + Si(CH3)(OSiH3)3", "ωB97M-V": 19.0, "PW6B95-D3(BJ)": 9.0, "PBE0-D3(BJ)": 11.8, "r²SCAN-D4": 14.0}, {"member": "Al(CH3CH(CH3)O)(CH3)2 + Si(NH2)(OSiH3)3 → Al(CH3)2(NH2) + Si(OSiH3)3(OCH(CH3)2)", "note": "Its own record has doubts.", "ωB97M-V": -98.9, "PW6B95-D3(BJ)": -100.9, "PBE0-D3(BJ)": -97.5, "r²SCAN-D4": -96.2}, {"member": "Al(CH3CH(CH3)O)(CH3)2 + Si(NH2)(OSiH3)3 → Al(CH3CH(CH3)O)(CH3)(NH2) + Si(CH3)(OSiH3)3", "ωB97M-V": 18.6, "PW6B95-D3(BJ)": 7.6, "PBE0-D3(BJ)": 12.7, "r²SCAN-D4": 14.8}, {"member": "C6H5NH2 + Si(NH2)(OSiH3)3 → NH3 + Si(OSiH3)3(NHC6H5)", "ωB97M-V": 106.8, "PW6B95-D3(BJ)": 105.2, "PBE0-D3(BJ)": 96.7, "r²SCAN-D4": 100.4}, {"member": "CH3C(O)OH + Si(NH2)(OSiH3)3 → NH3 + Si(OSiH3)3(OC(O)(CH3))", "note": "Its own record has doubts.", "ωB97M-V": -16.2, "PW6B95-D3(BJ)": -15.1, "PBE0-D3(BJ)": -21.6, "r²SCAN-D4": -26.3}, {"member": "CH3CH2OH + Si(NH2)(OSiH3)3 → NH3 + Si(OSiH3)3(OCH2CH3)", "ωB97M-V": 56.0, "PW6B95-D3(BJ)": 56.6, "PBE0-D3(BJ)": 50.6, "r²SCAN-D4": 46.0}, {"member": "CH3CH2SH + Si(NH2)(OSiH3)3 → NH3 + Si(OSiH3)3(SCH2CH3)", "ωB97M-V": 97.3, "PW6B95-D3(BJ)": 90.7, "PBE0-D3(BJ)": 85.5, "r²SCAN-D4": 91.0}, {"member": "H2O + Si(NH2)(OSiH3)3 → NH3 + Si(OH)(OSiH3)3", "note": "The highest saddle is also held by another of the model's groups (O–Si 2.03 Å, order 0.48). Unless that is a neighbouring group of the site itself, a surface may not offer it, so the saddle may lie too low.", "ωB97M-V": 81.1, "PW6B95-D3(BJ)": 78.8, "PBE0-D3(BJ)": 80.0, "r²SCAN-D4": 76.6}, {"member": "HCl + Si(NH2)(OSiH3)3 → NH3 + SiCl(OSiH3)3", "note": "Its own record has doubts.", "ωB97M-V": 1.5, "PW6B95-D3(BJ)": -1.7, "PBE0-D3(BJ)": -3.3, "r²SCAN-D4": -0.7}, {"member": "HF + Si(NH2)(OSiH3)3 → NH3 + SiF(OSiH3)3", "note": "Its own record has doubts.", "ωB97M-V": 4.6, "PW6B95-D3(BJ)": 3.6, "PBE0-D3(BJ)": 6.7, "r²SCAN-D4": -3.0}, {"member": "HN(CH3)2 + Si(NH2)(OSiH3)3 → NH3 + Si(OSiH3)3(N(CH3)2)", "note": "Its own record has doubts.", "ωB97M-V": 87.3, "PW6B95-D3(BJ)": 86.0, "PBE0-D3(BJ)": 76.7, "r²SCAN-D4": 77.5}, {"member": "HfCpCl3 + Si(NH2)(OSiH3)3 → Hf(NH2)Cl3 + Si(OSiH3)3(cyclo[CHCHCHCHCH]) (Cp is cyclopentadienyl, C5H5)", "note": "The highest saddle is also held by another of the model's groups (Hf–O 2.29 Å, order 0.33). Unless that is a neighbouring group of the site itself, a surface may not offer it, so the saddle may lie too low.", "ωB97M-V": 96.8, "PW6B95-D3(BJ)": 90.3, "PBE0-D3(BJ)": 93.0, "r²SCAN-D4": 96.0}, {"member": "HfI4 + Si(NH2)(OSiH3)3 → Hf(NH2)I3 + SiI(OSiH3)3", "note": "The highest saddle is also held by another of the model's groups (Hf–O 2.19 Å, order 0.45). Unless that is a neighbouring group of the site itself, a surface may not offer it, so the saddle may lie too low.", "ωB97M-V": 10.8, "PW6B95-D3(BJ)": 1.1, "PBE0-D3(BJ)": 13.7, "r²SCAN-D4": 34.5}, {"member": "MoCl5 + Si(NH2)(OSiH3)3 → Mo(NH2)Cl4 + SiCl(OSiH3)3", "note": "Its own record has doubts.", "ωB97M-V": -0.9, "PW6B95-D3(BJ)": -1.1, "PBE0-D3(BJ)": 0.2, "r²SCAN-D4": 8.4}, {"member": "MoF6 + Si(NH2)(OSiH3)3 → Mo(NH2)F5 + SiF(OSiH3)3", "ωB97M-V": 8.9, "PW6B95-D3(BJ)": 5.3, "PBE0-D3(BJ)": 14.9, "r²SCAN-D4": 12.3}, {"member": "MoH2Cp2 + Si(NH2)(OSiH3)3 → MoH(NH2)Cp2 + SiH(OSiH3)3 (Cp is cyclopentadienyl, C5H5)", "note": "Its own record has doubts.", "ωB97M-V": 182.2, "PW6B95-D3(BJ)": 167.9, "PBE0-D3(BJ)": 170.1, "r²SCAN-D4": 169.9}, {"member": "MoH2Cp2 + Si(NH2)(OSiH3)3 → MoH2(NH2)Cp + Si(OSiH3)3(cyclo[CHCHCHCHCH]) (Cp is cyclopentadienyl, C5H5)", "note": "The highest saddle is also held by another of the model's groups (Mo–O 2.25 Å, order 0.32). Unless that is a neighbouring group of the site itself, a surface may not offer it, so the saddle may lie too low. Its own record has other doubts.", "ωB97M-V": 226.6, "PW6B95-D3(BJ)": 216.2, "PBE0-D3(BJ)": 219.9, "r²SCAN-D4": 219.0}, {"member": "MoO2Br2 + Si(NH2)(OSiH3)3 → MoO2(NH2)Br + SiBr(OSiH3)3", "note": "The highest saddle is also held by another of the model's groups (Mo–O 2.36 Å, order 0.21). Unless that is a neighbouring group of the site itself, a surface may not offer it, so the saddle may lie too low.", "ωB97M-V": 16.9, "PW6B95-D3(BJ)": 9.9, "PBE0-D3(BJ)": 18.1, "r²SCAN-D4": 32.3}, {"member": "MoOCl4 + Si(NH2)(OSiH3)3 → MoO(NH2)Cl3 + SiCl(OSiH3)3", "ωB97M-V": 10.8, "PW6B95-D3(BJ)": 9.4, "PBE0-D3(BJ)": 12.5, "r²SCAN-D4": 23.0}, {"member": "MoOF4 + Si(NH2)(OSiH3)3 → MoO(NH2)F3 + SiF(OSiH3)3", "note": "Its own record has doubts.", "ωB97M-V": -19.0, "PW6B95-D3(BJ)": -20.3, "PBE0-D3(BJ)": -12.5, "r²SCAN-D4": -12.0}, {"member": "Ru(C2H5)Cp(CO)2 + Si(NH2)(OSiH3)3 → Ru(NH2)Cp(CO)2 + Si(OSiH3)3(CH2CH3) (Cp is cyclopentadienyl, C5H5)", "note": "Its own record has doubts.", "ωB97M-V": 227.7, "PW6B95-D3(BJ)": 225.1, "PBE0-D3(BJ)": 240.2, "r²SCAN-D4": 247.4}, {"member": "RuCp2 + Si(NH2)(OSiH3)3 → Ru(NH2)Cp + Si(OSiH3)3(cyclo[CHCHCHCHCH]) (Cp is cyclopentadienyl, C5H5)", "note": "The highest saddle is also held by another of the model's groups (Ru–O 2.28 Å, order 0.21; N–Si 2.45 Å, order 0.30). Unless that is a neighbouring group of the site itself, a surface may not offer it, so the saddle may lie too low.", "ωB97M-V": 246.7, "PW6B95-D3(BJ)": 252.1, "PBE0-D3(BJ)": 241.9, "r²SCAN-D4": 232.9}, {"member": "Si(CH3)2(N(CH3)2)2 + Si(NH2)(OSiH3)3 → Si(CH3)2(NH2)(N(CH3)2) + Si(OSiH3)3(N(CH3)2)", "note": "Its own record has doubts.", "ωB97M-V": 89.3, "PW6B95-D3(BJ)": 84.2, "PBE0-D3(BJ)": 88.1, "r²SCAN-D4": 91.6}, {"member": "Si(CH3)3(N(CH3)2) + Si(NH2)(OSiH3)3 → Si(CH3)3(NH2) + Si(OSiH3)3(N(CH3)2)", "note": "Its own record has doubts.", "ωB97M-V": 77.1, "PW6B95-D3(BJ)": 72.0, "PBE0-D3(BJ)": 74.6, "r²SCAN-D4": 80.2}, {"member": "Si(CH3)3(NHSi(CH3)3) + Si(NH2)(OSiH3)3 → Si(CH3)3(NH2) + Si(CH3)3(NHSi(OSiH3)3)", "ωB97M-V": 89.4, "PW6B95-D3(BJ)": 77.2, "PBE0-D3(BJ)": 82.0, "r²SCAN-D4": 94.0}, {"member": "Si(CH3)3(OCH3) + Si(NH2)(OSiH3)3 → Si(CH3)3(NH2) + Si(OCH3)(OSiH3)3", "ωB97M-V": 74.1, "PW6B95-D3(BJ)": 69.4, "PBE0-D3(BJ)": 72.1, "r²SCAN-D4": 76.6}, {"member": "SiCl(CH3)3 + Si(NH2)(OSiH3)3 → Si(CH3)3(NH2) + SiCl(OSiH3)3", "ωB97M-V": 72.7, "PW6B95-D3(BJ)": 67.3, "PBE0-D3(BJ)": 73.1, "r²SCAN-D4": 78.3}, {"member": "WCl5 + Si(NH2)(OSiH3)3 → W(NH2)Cl4 + SiCl(OSiH3)3", "note": "Its own record has doubts.", "ωB97M-V": -8.3, "PW6B95-D3(BJ)": -8.3, "PBE0-D3(BJ)": -6.8, "r²SCAN-D4": 2.0}], "agreement": {"margin": 4.0, "all methods": {"on_each_member's_sign": {"agree": 23, "disagree": 0, "too_close_to_tell": 5}, "on_each_pair's_order": {"agree": 330, "disagree": 11, "too_close_to_tell": 37}}, "PW6B95-D3(BJ) against ωB97M-V": {"on_each_member's_sign": {"agree": 24, "disagree": 0, "too_close_to_tell": 4}, "on_each_pair's_order": {"agree": 350, "disagree": 0, "too_close_to_tell": 28}, "mean_difference": -4.34, "mean_absolute_difference_as_percent_of_the_mean_size": 6.6, "mean_absolute_difference_in_changes_between_members_as_percent_of_their_mean_size": 5.9}, "PBE0-D3(BJ) against ωB97M-V": {"on_each_member's_sign": {"agree": 26, "disagree": 0, "too_close_to_tell": 2}, "on_each_pair's_order": {"agree": 344, "disagree": 0, "too_close_to_tell": 34}, "mean_difference": -2.34, "mean_absolute_difference_as_percent_of_the_mean_size": 6.8, "mean_absolute_difference_in_changes_between_members_as_percent_of_their_mean_size": 7.5}, "r²SCAN-D4 against ωB97M-V": {"on_each_member's_sign": {"agree": 24, "disagree": 0, "too_close_to_tell": 4}, "on_each_pair's_order": {"agree": 339, "disagree": 7, "too_close_to_tell": 32}, "mean_difference": 0.771, "mean_absolute_difference_as_percent_of_the_mean_size": 10.9, "mean_absolute_difference_in_changes_between_members_as_percent_of_their_mean_size": 12.5}}}]}